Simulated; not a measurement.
{"property": "segregation of a dopant, solute or vacancy to a planar fault", "host": "AlN", "host_structure": "wurtzite", "fault": "I2 stacking fault on (0 0 0 1)", "guest": "Mg on a site of Al, at a charge of −1", "series": ["Guests on sites of Al at the I2 stacking fault on (0 0 0 1) in wurtzite AlN"], "definition": "A segregation energy is that of the cell with the guest at a site, less that with it at the reference, 12.2 Å from the fault's middle. A negative one means that the fault binds the guest. The cell has a uniform background of opposite charge, and no free carriers. The record is for this charge alone, which needn't be the stable one. The fault is polar: in r²SCAN an electron's potential energy steps by −0.576 eV across it, as the height rises towards the cation face. So a negative guest lies 0.576 eV higher anywhere below the fault, until free carriers screen the step. Its energies are shifted to count from the crystal on the other side, with the repeated cell's own field taken out. Every method takes r²SCAN's step, so they agree more than they otherwise would.", "method": "r²SCAN, with plane waves and PAW, in a fixed periodic cell of 240 sites, in which the faults lie 25 Å apart and the guest 10.8 Å from its images. The learned potential PET-MAD, which knows no charge, relaxed 24 starts, with the guest or its neighbours pushed off each site. r²SCAN relaxed every atom, from each ideal site, shaken and without symmetry. The plane waves faded out smoothly about a cutoff of 510 eV, with Gaussian smearing of 0.01 eV, and energies are taken to zero width. The k-mesh was 2×2×1, shifted off Γ. The DFT code's search for lower electronic states ran on each final structure, and included magnetic ones. HSE06 and PBEsol repeated the main sites as single points on r²SCAN's structures, at 480 and 480 eV. The structures were scaled by 1.002 for PBEsol, which brings the pure host to that functional's own volume. There is no spin–orbit coupling, and no vibration or temperature. Neighbours are listed out to 2.30 Å, or to 1.22 times the nearest one's distance if that is more.", "known_errors": "No segregation energy has been checked against a measurement. Wider or longer cells moved ten guests' energies by 0.003 eV (3%) on average, and at most by 0.019. A search with about three times the starts, and harder shakes, changed one of 32 cases drawn at random by over 0.01 eV: an interstitial H, by 0.08. None of those guests had a lone pair.", "segregation_energy_on_the_site_nearest_the_fault's_middle_eV": {"r2SCAN": 0.285, "HSE06": 0.281, "PBEsol": 0.283}, "agreement": "The methods agree on the sign. They span 0.004, or 1% of their mean size.", "lowest_site_near_the_fault": {"height_ang": 2.81, "segregation_energy_eV": {"r2SCAN": 0.087, "HSE06": 0.083, "PBEsol": 0.089}}, "sites": [{"height_ang": 0.3, "segregation_energy_eV": {"r2SCAN": 0.285, "HSE06": 0.281, "PBEsol": 0.283}, "r2SCAN": {"without_the_guest": {"stacking": "cubic", "neighbours_ang": "3 N at 1.894, 1 N at 1.908", "bader_charge_e": 2.49}, "neighbours_ang": "3 N at 2.027, 1 N at 2.057", "move_off_the_site_ang": 0.01, "bader_charge_e": 1.69, "gap_on_a_mesh_that_misses_the_band_edges_eV": 4.64}}, {"height_ang": -2.22, "segregation_energy_eV": {"r2SCAN": 0.514, "HSE06": 0.514, "PBEsol": 0.51}, "r2SCAN": {"without_the_guest": {"stacking": "cubic", "neighbours_ang": "3 N at 1.890, 1 N at 1.909", "bader_charge_e": 2.5}, "neighbours_ang": "3 N at 2.024, 1 N at 2.056", "move_off_the_site_ang": 0.01, "bader_charge_e": 1.69, "gap_on_a_mesh_that_misses_the_band_edges_eV": 4.44}}, {"height_ang": 2.81, "segregation_energy_eV": {"r2SCAN": 0.087, "HSE06": 0.083, "PBEsol": 0.089}, "r2SCAN": {"without_the_guest": {"stacking": "hexagonal", "neighbours_ang": "4 N at 1.894", "bader_charge_e": 2.5}, "neighbours_ang": "3 N at 2.025, 1 N at 2.043", "move_off_the_site_ang": 0.01, "bader_charge_e": 1.69, "gap_on_a_mesh_that_misses_the_band_edges_eV": 4.79}}, {"height_ang": -4.71, "segregation_energy_eV": {"r2SCAN": 0.602}, "r2SCAN": {"without_the_guest": {"stacking": "hexagonal", "neighbours_ang": "3 N at 1.890, 1 N at 1.896", "bader_charge_e": 2.5}, "neighbours_ang": "3 N at 2.022, 1 N at 2.041", "move_off_the_site_ang": 0.01, "bader_charge_e": 1.69, "gap_on_a_mesh_that_misses_the_band_edges_eV": 4.32}}, {"height_ang": 10.29, "segregation_energy_eV": {"r2SCAN": 0.001}, "r2SCAN": {"without_the_guest": {"stacking": "hexagonal", "neighbours_ang": "3 N at 1.890, 1 N at 1.896", "bader_charge_e": 2.5}, "neighbours_ang": "3 N at 2.022, 1 N at 2.048", "move_off_the_site_ang": 0.0, "bader_charge_e": 1.69, "gap_on_a_mesh_that_misses_the_band_edges_eV": 4.38}}, {"height_ang": -12.18, "role": "the reference", "stands_at_eV": 0.576, "r2SCAN": {"without_the_guest": {"stacking": "hexagonal", "neighbours_ang": "3 N at 1.890, 1 N at 1.896", "bader_charge_e": 2.5}, "neighbours_ang": "3 N at 2.022, 1 N at 2.048", "move_off_the_site_ang": 0.0, "bader_charge_e": 1.69, "gap_on_a_mesh_that_misses_the_band_edges_eV": 4.3}}], "clean_fault_r2SCAN": {"energy_mJ_per_m2": 210, "expansion_along_the_normal_ang": 0.069, "volume_for_each_site_ang3": 10.44}, "perfect_crystal_r2SCAN": {"space_group": "P6_3mc (186)", "unstrained_cell_to_which_the_indices_refer": {"a_ang": 3.107, "b_ang": 3.107, "c_ang": 4.979, "alpha": 90.0, "beta": 90.0, "gamma": 120.0}, "bulk_modulus_at_fixed_shape_and_sites_GPa": 211, "unstrained_gap_eV": 4.91}, "structures_r2SCAN": {"about": "The atoms are those nearest the guest, in Å from it, with z along the fault's normal.", "cell_ang": [[9.321, -5.382, 0.0], [0.0, 10.763, 0.0], [-1.554, -0.897, 24.964]], "at_a_height_of_0.3_ang": ["Mg 0.000 0.000 0.000", "N -1.662 -0.960 -0.654", "N 0.000 1.919 -0.653", "N 1.662 -0.960 -0.653", "N 0.000 0.000 2.057", "Al 1.550 0.894 2.522", "Al 0.000 -1.790 2.522", "Al -1.549 0.894 2.522", "Al -1.568 -0.905 -2.510", "Al 0.000 1.811 -2.510", "Al 1.568 -0.905 -2.510", "Al 1.544 2.703 -0.014", "Al 3.113 -0.014 -0.014", "Al -1.569 -2.689 -0.014", "Al 1.569 -2.689 -0.014", "Al -3.113 -0.014 -0.014", "Al -1.544 2.703 -0.014"], "at_the_reference": ["Mg 0.000 0.000 0.000", "N -1.666 -0.962 -0.623", "N 1.666 -0.962 -0.623", "N 0.000 1.924 -0.623", "N 0.000 0.000 2.048", "Al -1.568 -0.905 -2.467", "Al 1.568 -0.905 -2.467", "Al 0.000 1.810 -2.468", "N 0.000 0.000 -3.067", "Al -1.548 -0.894 2.510", "Al 1.548 -0.894 2.510", "Al 0.000 1.788 2.510", "Al 1.544 2.704 0.005", "Al 3.114 -0.015 0.005", "Al -1.569 -2.689 0.005", "Al 1.570 -2.689 0.005", "Al -3.114 -0.015 0.005", "Al -1.544 2.704 0.005"]}, "run_times": ["r²SCAN relaxation of the perfect crystal, in the DFT code (4 atoms): 10 s on 8 vCPUs (AMD EPYC).", "r²SCAN relaxation of a fault, with single points of it and of the perfect crystal, in the DFT code, 2 runs (20 to 40 atoms): 39 to 118 s each on 16 vCPUs (AMD EPYC).", "a search of a guest's sites and forms on the learned potential PET-MAD (240 atoms): 91 s on 16 vCPUs (Intel Xeon).", "r²SCAN runs of the wide cell without a guest, in the DFT code, 2 runs (240 atoms): 20 to 79 s each on 16 vCPUs (AMD EPYC, Intel Xeon).", "r²SCAN relaxation and single point of a guest at one site, in the DFT code, 6 runs (240 atoms): 183 to 373 s each on 16 vCPUs (AMD EPYC, Intel Xeon).", "HSE06 single points on r²SCAN's structures, in the DFT code (240 atoms): 2,695 s on 32 vCPUs (AMD EPYC 9755).", "PBEsol search for the perfect crystal's volume, in the DFT code (4 atoms): 4 s on 8 vCPUs (AMD EPYC).", "PBEsol single points on r²SCAN's structures, in the DFT code, 4 runs (240 atoms): 76 to 159 s each on 16 vCPUs (AMD EPYC, Intel Xeon, Intel Xeon Platinum 8488C)."]}